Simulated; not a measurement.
{"material": "I4/mmm VNi₃(001) on P4₃2₁2 Y₂Ge₂O₇(001)", "family": "metals on semiconductors and insulators", "design": {"substrate": "Y2Ge2O7", "film": "VNi3", "fit": 1}, "method": "One abrupt interface between two stoichiometric slabs in vacuum, at 0 K, with the film strained to the substrate. Indices are on the axes of each space group's standard setting. Each crystal was relaxed beforehand in r²SCAN+rVV10 in VASP. The learned potential PET-MAD ranked its faces and endings, and with D3 chose the arrangement, and but for magnetic metals and some other magnets set the film's thinning and inner displacements and each slab's far face, which DFT holds as they are. r²SCAN+rVV10 in our DFT code (PAW, 480 eV, dipole correction) relaxed up to 6 Å on each side of the interface, and the same atoms of each slab alone, for up to three pairs of endings. The values are those of the pair with the highest work of separation less the cost of its two cuts, which is the potential's less what the bare slabs gain in DFT. That pair's bare substrate is then looked up in a table, made once beforehand, of the slabs that this library's calculations relaxed for the same cut of that face. The lowest in the same cell and on the same k-mesh is taken, unless one on another mesh, or in a smaller cell that tiles this one, is clearly lower. Any with more paired anions is passed over. The table's slab is run as it stands, in this cell and on this k-mesh, and here it's 0.35 J/m² lower than the search's own. So the work of separation, the substrate's bare levels and the dipole are that slab's. The bare film is the search's own, and may not be its lowest. The field that carries the joined cell's band edges to the interface is still fitted with the search's own slab. Band edges are those of the unstrained bulk crystals in HSE06, plus any spin–orbit shift, lined up by the atoms' potentials in each slab's middle, and followed to the interface along any field there. The spin–orbit shifts of Y₂Ge₂O₇ are from r²SCAN in VASP.", "check_against_measurements": {"summary": "The barriers were compared with published measurements on 249 pairs, whatever face was measured and with a pair's two barriers related by its measured gap, and were 0.45 eV off for electrons and 0.53 for holes (root mean square), with the largest misses on wide gaps. Their differences between two substrates under one metal beat predicting none, though for electrons only narrowly without the gaps of over 5 eV, but those between two metals on one substrate didn't: they were 0.44 eV off against 0.38, though 70% of those measured at 0.2 eV or more had the right sign. The works were compared with those of 62 pairs, mostly from liquid drops on ceramics or glass and then raised by 28% (the median by which the solid metals' calculated surface energies exceed their liquids' measured surface tensions), and were 0.76 J/m² too high on average, most of all on nitrides, SiC and diamond, and their differences were worse than predicting none (1.04 against 0.54 J/m²). The dipole is unchecked. Where two metals' barriers were calculated to differ by 0.65 eV or more, the measured difference was typically a third of that, so a ranking of metals is the calculation's, and may not hold in real contacts. The 25 electron barriers that were calculated at 0.6 eV or less, with 1.5 eV or more for holes, were 0.5 eV too low on average. About a fifth of the library was added after this comparison: most of its magnets, ordered alloys and semimetals, every crystal of over 24 atoms, and those with Pr, Nd or a noble gas. Eleven electron barriers with those metals, seven of them Cr's, were then 0.77 eV off, or 0.43 without Cr on BN, which was 2.2 eV too low. Three more were stopped unfinished.", "properties": {"electron barrier": {"bar": "missed, with an error in a change of substrate of 0.63 eV, against a bar of 0.40 and 1.31 for predicting no change", "least_change_taken_as_resolved": "0.65 eV"}, "hole barrier": {"bar": "missed, with an error in a change of substrate of 0.80 eV, against a bar of 0.40 and 1.71 for predicting no change", "least_change_taken_as_resolved": "0.8 eV"}}, "failed": {"a barrier's change between two metals on one substrate": "an error of 0.44 eV, against a bar of 0.40 and 0.38 for predicting no change", "work of separation": "an error in a change of 1.04 J/m², against a bar of 0.45 and 0.54 for predicting no change"}}, "known_limit": "Against measurements of liquid metals on crystals with a gap, this method's works of separation did worse than predicting no change. They are those of ideal, clean faces, and can be many times the measured ones, above all on diamond, SiC and nitrides.", "warnings": ["Only those faces of Y₂Ge₂O₇ that have small cells were tried, so it may have one of lower energy.", "Nothing tests how far the two crystals would react in time, or whether this interface could be grown. Other faces, endings or oxygen contents can give very different values."], "caution": "Some of these results are doubtful; see the notes after them.", "substrate": {"formula": "Y2Ge2O7", "space_group": "P4_32_12", "lattice_lengths_A": [6.799, 6.799, 12.379], "face": "(001)", "cells_in_the_ending": 1, "outer_planes_before_relaxing": "O, O at 0.3 Å, YGeO at 0.9 Å, O at 2.5 Å (the cut goes through a plane of Y₂Ge₂O₂, and leaves it partly filled, with YGeO)", "on_the_relaxed_bare_face": "each element's outermost atom lies at a depth of 0.0 Å for O, 0.9 Å for Ge and 1.0 Å for Y", "hse06_gap_eV": 5.83, "r2scan_rvv10_gap_without_spin_orbit_coupling_eV": 4.65, "spin_orbit_coupling_included": true, "bare_ionisation_energy_eV": 8.81, "bare_electron_affinity_eV": 2.98}, "film": {"formula": "VNi3", "space_group": "I4/mmm", "lattice_lengths_A": [3.484, 3.484, 7.109], "face": "(001)", "cells_in_the_ending": 1, "outer_planes_before_relaxing": "VNi, Ni₂ at 1.8 Å", "on_the_relaxed_bare_face": "each element's outermost atom lies at a depth of 0.0 Å for V and 0.1 Å for Ni", "note": "The lattice lengths are the unstrained crystal's, and the bare levels the strained film's.", "bare_work_function_eV": 4.8}, "fit": "4 cells of VNi₃(001) on 1 of Y₂Ge₂O₇(001), with [010] along [100], in 46.2 Å² and 130 atoms; the film is strained by −2.4% and −2.4% in the plane and +2.4% along its normal", "values": {"electron_barrier_eV": null, "hole_barrier_eV": null, "work_of_separation_J_per_m2": null, "shortest_distance_across_A": 1.83, "interface_dipole_eV": null}, "standard_errors": {}, "definitions": {"electron_barrier_eV": "The substrate's conduction edge less the Fermi level.", "hole_barrier_eV": "The Fermi level less the substrate's valence edge.", "work_of_separation_J_per_m2": "The energy to part the interface into two relaxed slabs, with the film still strained.", "shortest_distance_across_A": "The shortest distance between an atom of the substrate and one of the film.", "interface_dipole_eV": "How far joining raises the film's levels against the substrate's, from where a common vacuum level puts them."}, "search": ["Y₂Ge₂O₇ ends, before relaxing and in one cell of its face, in O, O at 0.3 Å, YGeO at 0.9 Å, O at 2.5 Å (the cut goes through a plane of Y₂Ge₂O₂, and leaves it partly filled, with YGeO)", "VNi₃ ends, before relaxing and in one cell of its face, in VNi, Ni₂ at 1.8 Å"], "other_endings": [], "bonding": "shortest distance across 1.83 Å (V–O, the film's atom first); contacts within 1.17 times their covalent radii and 0.7 Å of both atoms' shortest: V–O 8.7 per nm² at 1.83–1.92 Å, Ni–O 2.2 per nm² at 1.91 Å, Ni–Ge 2.2 per nm² at 2.36 Å", "structure": {"cell_A": [[6.799, 0.0, 0.0], [0.0, 6.799, 0.0], [0.0, 0.0, 48.0]], "symbols": "O O Y Ge O O O O Y Ge O O Ge Y O O O O O Y Ge O O Ge Y O O O O O Y Ge O O Ge Y O O O O O Y Ge O O Ge Y O O O O O Y Ge O O Ge Y O O O O Ge Y O O Ni Ni V Ni Ni Ni V Ni Ni Ni V Ni Ni Ni V Ni Ni Ni V Ni Ni Ni V Ni Ni Ni V Ni Ni Ni V Ni Ni Ni V Ni Ni Ni V Ni Ni Ni V Ni Ni Ni V Ni Ni Ni V Ni Ni Ni V Ni Ni Ni V Ni Ni Ni V Ni", "substrate_atoms": 66, "positions_from_the_learned_potential_A": [[3.52, 1.6, 7.25], [4.93, 4.33, 6.81], [4.16, 6.21, 7.51], [3.96, 3.22, 7.78], [2.84, 4.62, 8.3], [4.88, 2.67, 9.26], [4.72, 6.17, 9.59], [0.41, 4.55, 10.28], [2.5, 5.67, 10.48], [6.14, 5.89, 10.59], [0.57, 0.33, 10.37], [2.88, 3.58, 10.97], [4.1, 2.35, 10.81], [0.83, 2.49, 10.85], [2.96, 1.06, 11.25], [5.57, 2.26, 11.74], [5.39, 5.6, 12.17], [2.38, 5.55, 12.76], [1.1, 2.97, 13.09], [2.4, 0.85, 13.63], [2.36, 4.08, 13.69], [3.61, 2.87, 13.74], [0.21, 0.53, 13.77], [5.76, 6.12, 13.82], [5.8, 2.55, 13.89], [4.5, 0.43, 14.42], [5.83, 4.65, 14.75], [2.06, 4.74, 15.3], [2.15, 0.97, 15.85], [6.37, 2.3, 16.18], [4.24, 1.0, 16.72], [0.68, 1.04, 16.78], [6.27, 6.59, 16.84], [3.93, 3.19, 16.87], [2.72, 4.44, 16.92], [5.95, 4.4, 16.98], [3.83, 5.7, 17.52], [1.25, 4.37, 17.85], [1.34, 1.34, 18.4], [4.37, 1.25, 18.95], [5.7, 3.83, 19.28], [4.4, 5.95, 19.82], [4.44, 2.72, 19.88], [3.19, 3.93, 19.93], [6.59, 6.27, 19.96], [1.04, 0.68, 20.01], [1.0, 4.24, 20.07], [2.3, 6.36, 20.62], [1.02, 2.13, 20.99], [4.8, 2.18, 21.52], [4.66, 5.77, 22.0], [0.5, 4.46, 22.41], [2.55, 5.84, 22.83], [6.11, 5.69, 22.97], [0.5, 0.17, 22.97], [2.92, 3.68, 23.37], [4.09, 2.38, 23.12], [0.9, 2.31, 23.22], [2.96, 1.09, 23.47], [5.52, 2.53, 24.12], [5.48, 5.5, 24.56], [0.32, 3.06, 26.61], [0.94, 1.15, 26.45], [5.19, 3.91, 25.88], [3.25, 3.15, 26.59], [5.1, 5.74, 27.44], [5.17, 6.37, 41.19], [3.47, 4.67, 41.19], [5.17, 4.67, 39.49], [3.47, 6.37, 39.48], [3.47, 4.67, 37.66], [5.17, 6.37, 37.66], [3.47, 6.37, 35.86], [5.17, 4.67, 35.86], [5.17, 6.37, 34.04], [3.47, 4.67, 34.04], [5.16, 4.68, 32.24], [3.47, 6.37, 32.23], [3.46, 4.67, 30.4], [5.17, 6.38, 30.46], [3.7, 6.38, 28.57], [5.16, 4.31, 28.72], [1.77, 6.37, 41.19], [0.07, 4.67, 41.19], [1.77, 4.67, 39.49], [0.07, 6.37, 39.48], [0.07, 4.67, 37.66], [1.77, 6.37, 37.66], [0.07, 6.37, 35.86], [1.77, 4.67, 35.86], [1.77, 6.37, 34.04], [0.07, 4.67, 34.04], [1.76, 4.66, 32.23], [0.06, 6.37, 32.24], [0.07, 4.68, 30.4], [1.77, 6.38, 30.51], [6.56, 6.4, 28.5], [1.74, 4.97, 28.64], [5.17, 2.97, 41.19], [3.47, 1.27, 41.19], [5.17, 1.27, 39.49], [3.47, 2.97, 39.48], [3.47, 1.27, 37.66], [5.17, 2.97, 37.66], [3.47, 2.97, 35.86], [5.17, 1.27, 35.86], [5.17, 2.97, 34.04], [3.47, 1.27, 34.04], [5.17, 1.27, 32.25], [3.45, 2.97, 32.23], [3.46, 1.27, 30.4], [5.17, 2.96, 30.57], [3.21, 2.91, 28.27], [5.16, 1.59, 28.68], [1.77, 2.97, 41.19], [0.07, 1.27, 41.19], [1.77, 1.27, 39.49], [0.07, 2.97, 39.48], [0.07, 1.27, 37.66], [1.77, 2.97, 37.66], [0.07, 2.97, 35.86], [1.77, 1.27, 35.86], [1.77, 2.97, 34.04], [0.07, 1.27, 34.04], [1.77, 1.28, 32.22], [0.09, 2.97, 32.22], [0.08, 1.27, 30.39], [1.77, 2.97, 30.36], [0.28, 2.98, 28.42], [1.78, 0.96, 28.58]], "relaxed_positions_A": [[3.52, 1.6, 7.25], [4.93, 4.33, 6.81], [4.16, 6.21, 7.51], [3.96, 3.22, 7.78], [2.84, 4.62, 8.3], [4.88, 2.67, 9.26], [4.72, 6.17, 9.59], [0.41, 4.55, 10.28], [2.5, 5.67, 10.48], [6.14, 5.89, 10.59], [0.57, 0.33, 10.37], [2.88, 3.58, 10.97], [4.1, 2.35, 10.81], [0.83, 2.49, 10.85], [2.96, 1.06, 11.25], [5.57, 2.26, 11.74], [5.39, 5.6, 12.17], [2.38, 5.55, 12.76], [1.1, 2.97, 13.09], [2.4, 0.85, 13.63], [2.36, 4.08, 13.69], [3.61, 2.87, 13.74], [0.21, 0.53, 13.77], [5.76, 6.12, 13.82], [5.8, 2.55, 13.89], [4.5, 0.43, 14.42], [5.83, 4.65, 14.75], [2.06, 4.74, 15.3], [2.15, 0.97, 15.85], [6.37, 2.3, 16.18], [4.24, 1.0, 16.72], [0.68, 1.04, 16.78], [6.27, 6.59, 16.84], [3.93, 3.19, 16.87], [2.72, 4.44, 16.92], [5.95, 4.4, 16.98], [3.83, 5.7, 17.52], [1.25, 4.37, 17.85], [1.34, 1.34, 18.4], [4.37, 1.25, 18.95], [5.7, 3.83, 19.28], [4.4, 5.95, 19.82], [4.44, 2.72, 19.88], [3.19, 3.93, 19.93], [6.59, 6.27, 19.96], [1.04, 0.68, 20.01], [1.0, 4.24, 20.07], [2.29, 6.34, 20.6], [1.03, 2.13, 20.97], [4.84, 2.2, 21.51], [4.66, 5.75, 21.98], [0.49, 4.44, 22.39], [2.56, 5.82, 22.83], [6.1, 5.67, 22.98], [0.5, 0.15, 23.0], [2.93, 3.67, 23.37], [4.11, 2.37, 23.11], [0.9, 2.29, 23.22], [2.98, 1.07, 23.38], [5.52, 2.5, 24.13], [5.43, 5.44, 24.54], [0.31, 3.23, 26.64], [1.64, 1.82, 26.33], [5.12, 3.86, 25.9], [3.12, 3.07, 26.59], [5.09, 5.74, 27.43], [5.11, 6.37, 41.24], [3.41, 4.67, 41.24], [5.11, 4.67, 39.54], [3.41, 6.37, 39.53], [3.41, 4.67, 37.71], [5.11, 6.37, 37.71], [3.41, 6.37, 35.91], [5.11, 4.67, 35.91], [5.11, 6.37, 34.09], [3.41, 4.67, 34.09], [5.11, 4.68, 32.28], [3.41, 6.37, 32.26], [3.4, 4.68, 30.44], [5.11, 6.39, 30.47], [3.69, 6.41, 28.56], [5.08, 4.33, 28.73], [1.71, 6.37, 41.24], [0.01, 4.67, 41.24], [1.71, 4.67, 39.54], [0.01, 6.37, 39.53], [0.01, 4.67, 37.71], [1.71, 6.37, 37.71], [0.01, 6.37, 35.91], [1.71, 4.67, 35.91], [1.71, 6.37, 34.09], [0.01, 4.67, 34.09], [1.71, 4.67, 32.27], [0.02, 6.37, 32.26], [0.02, 4.68, 30.42], [1.71, 6.39, 30.51], [6.51, 6.39, 28.55], [1.72, 4.93, 28.67], [5.11, 2.97, 41.24], [3.41, 1.27, 41.24], [5.11, 1.27, 39.54], [3.41, 2.97, 39.53], [3.41, 1.27, 37.71], [5.11, 2.97, 37.71], [3.41, 2.97, 35.91], [5.11, 1.27, 35.91], [5.11, 2.97, 34.09], [3.41, 1.27, 34.09], [5.11, 1.27, 32.28], [3.39, 2.97, 32.26], [3.38, 1.28, 30.41], [5.11, 2.98, 30.6], [3.21, 2.9, 28.41], [5.12, 1.61, 28.73], [1.71, 2.97, 41.24], [0.01, 1.27, 41.24], [1.71, 1.27, 39.54], [0.01, 2.97, 39.53], [0.01, 1.27, 37.71], [1.71, 2.97, 37.71], [0.01, 2.97, 35.91], [1.71, 1.27, 35.91], [1.71, 2.97, 34.09], [0.01, 1.27, 34.09], [1.71, 1.28, 32.26], [0.04, 2.98, 32.25], [0.04, 1.27, 30.42], [1.71, 2.98, 30.39], [0.21, 2.97, 28.45], [1.69, 0.95, 28.52]], "largest_force_eV_per_A": 0.038}, "notes_on_the_results": {"warnings": ["Y₂Ge₂O₇'s bare levels, and so the dipole, are those of its partly filled plane, and may be far from a real surface's. So may the line-up, where the crystals hardly bond.", "The joined cell has rearranged, moving an atom of Ge in Y₂Ge₂O₇ by 3.7 Å, and another search could end elsewhere.", "The crystals have begun to react or mix, and the values include that. These atoms have lost at least half of their shortest bonds to their own crystal, and are bonded to the other: 1 Ge of Y₂Ge₂O₇ (from O to Ni) and 1 O of Y₂Ge₂O₇ (from Ge to Ni).", "Alone, the slab of Y₂Ge₂O₇ has rearranged, moving an atom of O by 2.5 Å. Its bare levels are that slab's, and the work is measured against it.", "The method joins the film to the table's slab again only where under 0.5 J/m² of work is left, so this joined cell is the search's own, and may not be the lowest. A lower one would have a higher work, and could have another line-up and dipole.", "The comparison with measurements had each search's own bare slabs and joined cell, so it doesn't test a work that is found this way."], "why_null": "Values of electron_barrier_eV, hole_barrier_eV, work_of_separation_J_per_m2 and interface_dipole_eV that aren't known to be sound are left out."}, "run_times": ["structure search with the learned potential PET-MAD and D3 (130 atoms): 567 s on 16 vCPUs (AMD EPYC).", "r²SCAN+rVV10 potentials and edges of a bulk crystal in our DFT code (44 atoms): 14 s on 16 vCPUs (AMD EPYC).", "HSE06 band edges of a bulk crystal in our DFT code (44 atoms): 17 s on 60 vCPUs (AMD EPYC).", "r²SCAN+rVV10 relaxation of a slab in our DFT code, 3 runs (64 to 130 atoms): 157 to 2,343 s each on 16 vCPUs (Intel Xeon).", "r²SCAN+rVV10 single point of a slab in our DFT code (130 atoms): 431 s on 60 vCPUs (Intel Xeon).", "r²SCAN+rVV10 single point of a slab in our DFT code, 2 runs (64 to 66 atoms): 64 to 149 s each on 16 vCPUs (Intel Xeon).", "r²SCAN+rVV10 single point of the table's slab in our DFT code (66 atoms): 147 s on 16 vCPUs (Intel Xeon).", "HSE06 band edges of Y₂Ge₂O₇, at listed points and over the zone, in our DFT code (44 atoms): 32 s on 16 vCPUs (AMD EPYC)."]}